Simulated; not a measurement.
{"property": "how strain changes a point defect's energies", "host": "silicon", "formula": "Si", "defect": "C on a site of Si paired with an interstitial Cr", "symbol": "C_Si–Cr_i", "method": "Plane-wave PAW DFT, in a supercell of 256 sites with one k-point away from Γ, Gaussian smearing of 0.01 eV and no symmetry, at 0 K and without vibrations, dispersion or spin–orbit coupling. Each charge starts from its own lowest site, structure and spin, which a search of many sites, rebonded shapes and random moves had found in r²SCAN and HSE06, without strain and with an older build. HSE06 relaxed the atoms to 0.005 eV/Å without strain, and to 0.01 at each strain of the series. DD-r²SCAN and r²SCAN each moved the atoms again, without strain. Each method has its own lattice and elastic constants, and its cutoff's middle is 390 eV in HSE06, 570 eV in DD-r²SCAN and 570 eV in r²SCAN. DD-r²SCAN is a dielectric-dependent global hybrid on r²SCAN, whose 8.5% of exact exchange is the inverse of r²SCAN's optical permittivity. G₀W₀ gives only the slope of the host's gap, on r²SCAN's orbitals and lattice and among 6×6×6 k-points, and warned that its gap or screening isn't converged. Each relaxed cell was searched for lower electronic states, with an open shell's net spin held. A strained one starts from the unstrained structure and magnetic order, so another form may come lower under strain. Dipoles come from the stress less the perfect supercell's, averaged over the defect's own symmetry. Charged formation energies have Kumagai and Oba's correction, with r²SCAN's static permittivity and its slope in the strain. Their dipoles take the band edge's own slope, in place of the program's estimated offset.", "known_error": "Against measurements, and as a share of their mean size, HSE06 missed the volumes of 12 dopants in Si, Ge, GaAs and diamond by 20% on average, the pressure shifts of 16 levels in Si, Ge, GaAs and InP by 19%, and the traceless dipoles of 6 defects in Si and diamond by 26%, with every clear sign right. Most of those levels' shifts are largely the band's own. No other host was checked, and so no oxide or nitride.", "definitions": "Strain and stress are positive in tension. The conventional cell's a lies along x and its b in the plane of x and y, and tensors are listed as xx, yy, zz, yz, xz and xy. The elastic dipole is minus the formation energy's slope in the strain, with the atoms' chemical potentials fixed. The relaxation volume is that energy's slope in the pressure, where 1 Å³ is 6.24 meV/GPa. It's the crystal's change of volume at a fixed number of sites. An atom's listed neighbours are only its nearest, and may leave out bonds that are over about a tenth longer. A charged defect's values depend on where its electrons go, and have the Fermi level tied to the valence band's top unless they name the conduction band. Where a strain splits either edge, dipoles and slopes take its mean, while the series takes the highest valence state and the lowest conduction one. Under biaxial strain the crystal is a film on the named plane with a free face, and under uniaxial stress a bar along the named direction with free sides, both by linear elasticity. Slopes are for the printed orientation under each equivalent plane or direction. The series takes at each sign the one that lowers the energy most, as if the defect could turn. Each charge is oriented and turned by itself, so the difference of two charges' printed slopes needn't be a level's.", "notes": ["At the charge +1: In the search this pair lay above its separated parts at every Fermi level, so it isn't bound, and would last only while they can't move."], "host_crystal": {"space_group": "Fd-3m", "a_b_c_Å": {"HSE06": [5.439, 5.439, 5.439], "DD-r²SCAN": [5.438, 5.438, 5.438], "r²SCAN": [5.444, 5.444, 5.444]}, "volume_per_atom_Å3": {"HSE06": 20.11, "DD-r²SCAN": 20.1, "r²SCAN": 20.17}, "bulk_modulus_GPa": {"HSE06": 98, "DD-r²SCAN": 99, "r²SCAN": 97}, "elastic_constants_in_HSE06_GPa": {"C11": 169, "C12": 63, "C44": 81}, "band_gap_eV": {"HSE06": 1.14, "DD-r²SCAN": 1.13, "r²SCAN": 0.77}, "gap_under_pressure_meV_per_GPa": {"HSE06": -17.8, "DD-r²SCAN": -17.0, "r²SCAN": -17.7, "G₀W₀": -15.4}, "dipole_to_add_per_unit_charge_for_the_conduction_band_in_HSE06_eV": [-1.7, -1.7, -1.7, 0.0, 0.0, 0.0]}, "states": [{"charge": 1, "net_spin_μB": 5, "structure_in_HSE06": {"point_group_within_0.04_Å": "mm2", "in_words": "One Cr lies between the sites, with 9 Si at 2.42 to 2.69 Å. One C has 4 Si at 2.00 to 2.02 Å, and lies on a site of Si, which in the perfect crystal has 4 neighbours at a mean 2.35 Å. The host's other largest moves are Si by 0.41 Å, Si by 0.41 Å, Si by 0.30 Å and Si by 0.30 Å. The largest moments, in μB, are 3.64 on Cr, 0.13 on Si and 0.13 on Si.", "nearest_atoms_Å": ["C 0.00 0.00 -1.50", "Cr 0.00 0.00 1.50", "Si -1.17 -1.17 -2.62", "Si 1.17 1.17 -2.62", "Si -1.17 1.18 -0.35", "Si 1.17 -1.17 -0.36", "Si -1.46 -1.46 2.76", "Si 1.46 1.46 2.76", "Si 0.00 0.00 4.10", "Si -0.03 -2.67 1.24", "Si -2.67 -0.03 1.24", "Si 2.67 0.03 1.24", "Si 0.03 2.67 1.24"]}, "Bader_charges_and_volumes_in_HSE06": "Cr +0.65 e and 12.0 Å³; C -2.48 e and 19.0 Å³", "elastic_dipole_eV": {"HSE06": [-9.8, -9.8, -7.1, 0.0, 0.0, 1.4], "DD-r²SCAN": [-10.1, -10.1, -7.0, 0.0, 0.0, 1.4], "r²SCAN": [-10.4, -10.4, -7.0, 0.0, 0.0, 1.3]}, "relaxation_volume_Å3": {"HSE06": -14.6, "DD-r²SCAN": -14.7, "r²SCAN": -15.3}, "relaxation_volume_with_the_Fermi_level_at_the_conduction_band_Å3": {"HSE06": -17.4, "DD-r²SCAN": -17.4, "r²SCAN": -18.1}, "slopes_of_the_formation_energy": {"meV_per_%_of_biaxial_strain": {"(0 0 1)": {"HSE06": 144, "DD-r²SCAN": 150, "r²SCAN": 156}, "(0 1 0), (1 0 0)": {"HSE06": 96, "DD-r²SCAN": 97, "r²SCAN": 97}}, "meV_per_%_of_strain_under_uniaxial_stress": {"[1 1 0]": {"HSE06": 52, "DD-r²SCAN": 56, "r²SCAN": 59}, "[1 -1 0]": {"HSE06": 82, "DD-r²SCAN": 85, "r²SCAN": 87}, "[1 0 -1], [0 1 1], [1 0 1], [0 1 -1]": {"HSE06": 45, "DD-r²SCAN": 45, "r²SCAN": 46}}}}, {"charge": 0, "net_spin_μB": 4, "structure_in_HSE06": {"point_group_within_0.04_Å": "m", "in_words": "One C has 3 Si at 1.91 to 1.94 Å and 1 Cr at 2.07 Å, and lies 0.54 Å from a site of Si, which in the perfect crystal has 4 neighbours at a mean 2.35 Å. One Cr lies between the sites, with 1 C at 2.07 Å, 1 Si at 2.38 Å and 5 Si at 2.56 to 2.66 Å. The host's other largest moves are Si by 0.38 Å, Si by 0.34 Å and Si by 0.34 Å. The largest moments, in μB, are 3.45 on Cr.", "nearest_atoms_Å": ["C 0.72 0.22 -0.72", "Cr -0.72 -0.22 0.72", "Si 1.63 1.64 -1.63", "Si -0.60 -0.70 -1.79", "Si 1.79 -0.70 0.60", "Si -1.07 2.11 1.07", "Si -2.41 0.71 2.41", "Si 0.47 -2.08 2.18", "Si -2.18 -2.08 -0.48"]}, "Bader_charges_and_volumes_in_HSE06": "C -2.41 e and 18.5 Å³; Cr +0.76 e and 12.5 Å³", "elastic_dipole_eV": {"HSE06": [-4.9, -4.2, -4.9, 7.3, -5.3, -7.3], "DD-r²SCAN": [-5.1, -4.6, -5.1, 7.1, -5.1, -7.1], "r²SCAN": [-5.4, -4.9, -5.4, 6.7, -4.7, -6.7]}, "relaxation_volume_Å3": {"HSE06": -7.6, "DD-r²SCAN": -8.0, "r²SCAN": -8.7}, "slopes_of_the_formation_energy": {"meV_per_%_of_biaxial_strain": {"(0 0 1), (1 0 0)": {"HSE06": 55, "DD-r²SCAN": 59, "r²SCAN": 63}, "(0 1 0)": {"HSE06": 66, "DD-r²SCAN": 68, "r²SCAN": 73}}, "meV_per_%_of_strain_under_uniaxial_stress": {"[1 1 0], [0 1 -1]": {"HSE06": 103, "DD-r²SCAN": 103, "r²SCAN": 101}, "[1 -1 0], [0 1 1]": {"HSE06": -52, "DD-r²SCAN": -48, "r²SCAN": -42}, "[1 0 -1]": {"HSE06": -25, "DD-r²SCAN": -22, "r²SCAN": -15}, "[1 0 1]": {"HSE06": 87, "DD-r²SCAN": 86, "r²SCAN": 84}}}}], "levels": [{"transition": "(+1/0)", "above_the_valence_band_eV": {"HSE06": 0.61, "DD-r²SCAN": 0.52, "r²SCAN": 0.28}, "growth_of_its_distance_from_the_valence_band_meV_per_GPa": {"HSE06": 44, "DD-r²SCAN": 42, "r²SCAN": 41}, "growth_of_its_distance_from_the_conduction_band_meV_per_GPa": {"HSE06": -61, "DD-r²SCAN": -59, "r²SCAN": -59}}], "agreement_of_the_methods": "Each of the defect's volumes and slopes has 3 methods. Of the 16 that aren't close to zero, they agree on every sign, and their range is a median 6% of the largest size. They agree on the order of the charges' volumes.", "series_in_HSE06": {"hydrostatic_pressure": {"volume_change_%": [-1.5, 0.0, 1.5], "pressure_GPa": [1.52, 0.0, -1.42], "band_gap_eV": [1.109, 1.136, 1.162], "charge_+1": {"change_in_formation_energy_meV": [-136, 0, 131], "the_same_at_the_conduction_band_meV": [-163, 0, 157], "mean_distance_from_Cr_to_its_9_nearest_Si_Å": [2.559, 2.572, 2.585], "mean_distance_from_C_to_its_4_nearest_Si_Å": [1.996, 2.007, 2.019]}, "charge_0": {"change_in_formation_energy_meV": [-73, 0, 67], "mean_distance_from_C_to_its_3_nearest_Si_Å": [1.92, 1.928, 1.936], "mean_distance_from_Cr_to_its_1_nearest_C_Å": [2.072, 2.074, 2.076]}, "(+1/0)_above_the_valence_band_eV": [0.675, 0.611, 0.547]}, "biaxial_strain_on_(0 0 1)_unless_another_is_named": {"strain_%": [-2.0, -1.0, 0.0, 1.0, 2.0], "stress_GPa": [-3.92, -1.9, 0.0, 1.8, 3.49], "volume_change_per_unit_strain": 1.26, "band_gap_eV": [0.89, 1.015, 1.136, 0.965, 0.799], "rise_of_the_valence_top_beyond_its_mean_slope_meV": [97, 46, 0, 86, 169], "what_spin–orbit_coupling_would_add_to_that_rise_meV": [0, 0, 0, -14, -16], "charge_+1": {"plane": ["(0 0 1)", "(0 0 1)", null, "(0 1 0)", "(0 1 0)"], "change_in_formation_energy_meV": [-206, -102, 0, 179, 351], "the_same_at_the_conduction_band_meV": [-453, -223, 0, 8, 14], "mean_distance_from_Cr_to_its_9_nearest_Si_Å": [2.546, 2.559, 2.572, 2.582, 2.591], "mean_distance_from_C_to_its_4_nearest_Si_Å": [1.985, 1.996, 2.007, 2.016, 2.024]}, "charge_0": {"plane": ["(0 1 0)", "(0 1 0)", null, "(0 0 1)", "(0 0 1)"], "change_in_formation_energy_meV": [-153, -71, 0, 48, 82], "mean_distance_from_C_to_its_3_nearest_Si_Å": [1.914, 1.921, 1.928, 1.934, 1.941], "mean_distance_from_Cr_to_its_1_nearest_C_Å": [2.063, 2.069, 2.074, 2.073, 2.072]}, "(+1/0)_above_the_valence_band_eV": [0.665, 0.642, 0.611, 0.48, 0.342]}, "uniaxial_stress_along_[1 1 0]_unless_another_is_named": {"strain_%": [-1.0, 0.0, 1.0], "stress_GPa": [-1.76, 0.0, 1.7], "volume_change_per_unit_strain": 0.59, "band_gap_eV": [1.027, 1.136, 1.048], "rise_of_the_valence_top_beyond_its_mean_slope_meV": [74, 0, 40], "what_spin–orbit_coupling_would_add_to_that_rise_meV": [-13, 0, -5], "charge_+1": {"direction": ["[1 -1 0]", null, "[1 0 -1]"], "change_in_formation_energy_meV": [-10, 0, 83], "the_same_at_the_conduction_band_meV": [-119, 0, -5], "mean_distance_from_Cr_to_its_9_nearest_Si_Å": [2.567, 2.572, 2.577], "mean_distance_from_C_to_its_4_nearest_Si_Å": [2.001, 2.007, 2.011]}, "charge_0": {"direction": ["[1 1 0]", null, "[1 -1 0]"], "change_in_formation_energy_meV": [-105, 0, -56], "mean_distance_from_C_to_its_3_nearest_Si_Å": [1.923, 1.928, 1.929], "mean_distance_from_Cr_to_its_1_nearest_C_Å": [2.072, 2.074, 2.072]}, "(+1/0)_above_the_valence_band_eV": [0.517, 0.611, 0.472]}}, "run_times": ["HSE06 relaxation and search for lower states of the perfect supercell, in the DFT code (256 atoms): 30 s on one H200.", "HSE06 relaxation and search for lower states, in the DFT code, 2 runs (257 atoms): 43 to 68 s each on one H100.", "HSE06 relaxations and searches for lower states under strain of the perfect supercell, in the DFT code, 3 runs (256 atoms): 59 to 105 s each on one H100.", "HSE06 relaxations and searches for lower states under strain of the perfect supercell, in the DFT code, 3 runs (256 atoms): 56 to 65 s each on one H200.", "HSE06 relaxations and searches for lower states under strain, in the DFT code, 2 runs (257 atoms): 272 to 320 s each on one H100.", "DD-r²SCAN relaxation and search for lower states of the perfect supercell, in the DFT code (256 atoms): 62 s on one H200.", "DD-r²SCAN relaxation and search for lower states, in the DFT code, 2 runs (257 atoms): 79 to 92 s each on one H100.", "r²SCAN relaxation and search for lower states of the perfect supercell, in the DFT code (256 atoms): 229 s on 16 vCPUs (AMD EPYC).", "r²SCAN relaxation and search for lower states, in the DFT code, 2 runs (257 atoms): 395 to 478 s each on 16 vCPUs (Intel Xeon)."]}